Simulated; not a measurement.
{"formula": "KY(CN2)2", "space_group": "Pbcn", "property": "orbital make-up of the electronic states", "method": {"name": "r²SCAN, with Löwdin's projections of the states", "program": "our DFT code", "known_error": "In our tests on 61 crystals, our DFT code and VASP agreed within 0.05 eV on a centre and 1 point on a share nine times in ten, but another choice of orbitals often changes a share by 10 to 60% of itself, and typically moves a centre by 0.1 eV, or by 0.3 for an early metal's d and 0.7 for a metal's p."}, "notes": ["Our DFT code projects the states on free atoms' orbitals, made orthogonal by Löwdin's method, and our own script averages over energy, so counts and shares are approximate.", "A shell's centre is the mean energy of the middle 80% of its filled states, over all its element's atoms, and its marks are the means around their 10% and 90% points. Its count includes its share of the bonds, so a formally empty shell has one too.", "What a shell has below the lowest energy that is counted, as in the 2s bands of N, O and F, is left out, so its count can be short.", "Energies are from the valence-band top, and states are counted down to −12 eV, or −17 for K 3p. A shell may have gaps between its marks, so its centre is a mean and needn't be a level. Weight in a distant band can pull a mark far out, and the centre too.", "The shares of the highest filled and the lowest empty state are means over any states that are degenerate with them. Those within 0.3 eV can differ, since a flatter band nearby can outweigh that state.", "The rest of the states lies in shells that aren't named, such as most elements' outer s, or in no orbital, as between the atoms. At the lowest empty state it is so large that the named shells are a poor description. Most metals' empty p shells aren't projected on, so their neighbours' counts and shares take in part of that weight.", "The d shell of Y is wide enough to take in part of the neighbours' states, so its weight in the filled states can be too high.", "The remaining notes are on the crystal's structure and ground state.", "The gap in r²SCAN is typically 20 to 30% too narrow, by our tests."], "structure": {"cell": {"a": 9.816, "b": 8.108, "c": 6.503}, "sites": [["K", "4c", 0, 0.1172, 0.25], ["Y", "4c", 0, 0.6151, 0.25], ["C", "8d", 0.2415, 0.366, 0.0968], ["N", "8d", 0.1229, 0.4099, 0.0623], ["N", "8d", 0.1421, 0.1762, 0.6305]], "relaxed_in": "r²SCAN", "starting_structure": "a guess, made by putting other elements into another crystal's structure, and relaxing or resizing it with learned potentials"}, "values": {"filled_shells": {"K 3p": {"electrons_per_atom": 6.0, "centre_eV": -12.37, "lower_mark_eV": -12.5, "upper_mark_eV": -12.3}, "Y 4d": {"electrons_per_atom": 1.3, "centre_eV": -3.44, "lower_mark_eV": -5.9, "upper_mark_eV": -0.5}, "C 2p": {"electrons_per_atom": 1.9, "centre_eV": -4.32, "lower_mark_eV": -4.8, "upper_mark_eV": -3.9}, "N 2p": {"electrons_per_atom": 4.0, "centre_eV": -2.73, "lower_mark_eV": -5.4, "upper_mark_eV": -0.2}}, "shares_within_0.3_eV_of_the_valence_band_top_percent": {"N 2p": 95, "Y 4d": 2, "the rest": 3}, "shares_within_0.3_eV_of_the_conduction_band_bottom_percent": {"Y 4d": 62, "C 2p": 19, "N 2p": 8, "the rest": 11}, "shares_of_the_highest_filled_state_percent": {"N 2p": 97, "the rest": 3}, "shares_of_the_lowest_empty_state_percent": {"Y 4d": 15, "N 2p": 1, "the rest": 84}}, "ground_state": {"method": "r²SCAN", "program": "our DFT code", "energy_above_hull_meV_per_atom": 0, "magnetic_order": "none"}, "notes_on_the_results": {"notes": ["The highest energy at which K 3p holds most of the states is −12.27 eV, and the next band begins 5.65 eV above that."]}, "run_times": {"this_property": ["Our DFT code, r²SCAN single point with density of states (32 atoms, 36 k-points, 378-point k-mesh for the density of states): 59 s on 16 vCPUs (Intel Xeon)."]}}